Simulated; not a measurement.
{"material": "P4₂/mbc SeO₂(100) on Cmc2₁ Si₂N₂O(010)", "family": "junctions of semiconductors and insulators", "design": {"substrate": "Si2N2O", "film": "SeO2", "fit": 1}, "method": "One abrupt interface between two stoichiometric slabs in vacuum, at 0 K, with the film strained to the substrate. Indices are on the axes of each space group's standard setting. Each crystal was relaxed beforehand in r²SCAN+rVV10 in VASP. The learned potential PET-MAD ranked its faces and endings, and with D3 chose the arrangement, and but for magnetic metals and some other magnets set the film's thinning and inner displacements and each slab's far face, which DFT holds as they are. r²SCAN+rVV10 in our DFT code (PAW, 480 eV, dipole correction) relaxed up to 6 Å on each side of the interface, and the same atoms of each slab alone, for up to three pairs of endings. The values are those of the pair with the highest work of separation less the cost of its two cuts, which is the potential's less what the bare slabs gain in DFT. Band edges are those of the unstrained bulk crystals in HSE06, plus any spin–orbit shift from r²SCAN in VASP, lined up by the atoms' potentials in each slab's middle, and followed to the interface along any field there.", "check_against_measurements": {"summary": "The valence offsets were compared with published measurements on 103 pairs, whatever face was measured, and the conduction offsets on 40, many of them derived from measured gaps. They were 0.91 and 0.93 eV off (root mean square). Half of the valence offsets were within 0.38 eV, but 19 missed by over 1 eV, and the worst by 3.9 eV. Sorted afterwards, those with a face that is said to be made neutral by a partly filled plane, or with a warning of a field, did no better than predicting no change, and those with a gap of over 6 eV were about 1.2 eV off. The work and the dipole are unchecked. About a fifth of the library was added after this comparison: most of its magnets, ordered alloys and semimetals, every crystal of over 24 atoms, and those with Pr, Nd or a noble gas.", "properties": {"valence offset": {"bar": "missed, with a mean error in a change of 0.92 eV, against a bar of 0.35 and 1.76 for predicting no change", "least_change_taken_as_resolved": "0.95 eV"}, "conduction offset": {"bar": "missed, with a mean error in a change of 0.70 eV, against a bar of 0.35 and 1.42 for predicting no change", "least_change_taken_as_resolved": "0.95 eV"}}}, "warnings": ["Nothing tests how far the two crystals would react in time, or whether this interface could be grown. Other faces, endings or oxygen contents can give very different values."], "caution": "Some of these results are doubtful; see the notes after them.", "substrate": {"formula": "Si2N2O", "space_group": "Cmc2_1", "lattice_lengths_A": [8.874, 5.489, 4.849], "face": "(010)", "cells_in_the_ending": 1, "outer_planes_before_relaxing": "Si₂N₂, O at 0.5 Å, O at 0.9 Å, Si₂N₂ at 1.3 Å", "on_the_relaxed_bare_face": "each element's outermost atom lies at a depth of 0.0 Å for N, 0.0 Å for O and 0.4 Å for Si", "hse06_gap_eV": 6.65, "r2scan_rvv10_gap_without_spin_orbit_coupling_eV": 5.54, "spin_orbit_coupling_included": false, "bare_ionisation_energy_eV": 7.92, "bare_electron_affinity_eV": 1.26}, "film": {"formula": "SeO2", "space_group": "P4_2/mbc", "lattice_lengths_A": [8.244, 8.244, 5.059], "face": "(100)", "cells_in_the_ending": 1, "outer_planes_before_relaxing": "O, SeO₂ at 1.6 Å, SeO at 2.1 Å, SeO at 3.1 Å", "on_the_relaxed_bare_face": "each element's outermost atom lies at a depth of 0.0 Å for O and 1.5 Å for Se", "note": "The lattice lengths are the unstrained crystal's, and the bare levels the strained film's.", "hse06_gap_eV": 5.02, "r2scan_rvv10_gap_without_spin_orbit_coupling_eV": 4.0, "spin_orbit_coupling_included": true, "bare_ionisation_energy_eV": 9.15, "bare_electron_affinity_eV": 4.13}, "fit": "2 cells of SeO₂(100) on 2 of Si₂N₂O(010), with [011] along [001], in 86.1 Å² and 260 atoms; the film is strained by +4.6% and −1.4% in the plane and −0.3% along its normal", "values": {"valence_offset_eV": -0.72, "conduction_offset_eV": -2.35, "work_of_separation_J_per_m2": 1.34, "shortest_distance_across_A": 1.66, "interface_dipole_eV": 0.52, "alignment": "staggered (type II), with the lower conduction edge in SeO₂ and the higher valence edge in Si₂N₂O"}, "standard_errors": {}, "definitions": {"valence_offset_eV": "The film's valence edge less the substrate's.", "conduction_offset_eV": "The film's conduction edge less the substrate's.", "work_of_separation_J_per_m2": "The energy to part the interface into two relaxed slabs, with the film still strained.", "shortest_distance_across_A": "The shortest distance between an atom of the substrate and one of the film.", "interface_dipole_eV": "How far joining raises the film's levels against the substrate's, from where a common vacuum level puts them."}, "search": ["the learned potential PET-MAD, with D3's dispersion, relaxed 32 placings of 2 pairs of endings, and has a work of separation of 1.36 J/m² for this one", "Si₂N₂O ends, before relaxing and in one cell of its face, in Si₂N₂, O at 0.5 Å, O at 0.9 Å, Si₂N₂ at 1.3 Å", "SeO₂ ends, before relaxing and in one cell of its face, in O, SeO₂ at 1.6 Å, SeO at 2.1 Å, SeO at 3.1 Å"], "other_endings": ["in the same DFT with Si₂N₂O ending in O, Si₂N₂ at 0.4 Å, Si₂N₂ at 1.9 Å, O at 2.3 Å, which ranks 0.19 J/m² behind: valence offset −1.91 eV, conduction offset −3.54 eV, dipole −0.17 eV and work of separation 1.35 J/m², with a bare ionisation energy of 7.41 eV for Si₂N₂O and O–Si nearest across (its joined cell's furthest atom, of O, moved 2.20 Å; less sure, for a rearranged joined cell)"], "bonding": "shortest distance across 1.66 Å (O–Si, the film's atom first); contacts within 1.17 times their covalent radii and 0.7 Å of both atoms' shortest: O–Si 3.5 per nm² at 1.66–1.71 Å, Se–N 2.3 per nm² at 1.85–1.88 Å", "structure": {"cell_A": [[-9.698, 0.0, 0.0], [-4.849, -8.874, 0.0], [0.0, 0.0, 56.0]], "symbols": "N N Si Si O O Si Si N N N N Si Si O O Si Si N N N N Si Si O O Si Si N N N N Si Si O O Si Si N N N N Si Si O O Si Si N N N N Si Si O O Si Si N N N N Si Si O O Si Si N N N N Si Si O O Si Si N N N N Si Si O O Si Si N N N N Si Si O O Si Si N N N N Si Si O O Si Si N N N N Si Si O O Si Si N N N N Si Si O O Si Si N N N N Si Si O O Si Si N N O Se O O O Se Se O O O Se O O Se O O O Se Se O O O Se O O Se O O O Se Se O O O Se O O Se O O O Se Se O O O Se O O Se O O O Se Se O O O Se O O Se O O O Se Se O O O Se O O Se O O O Se Se O O O Se O O Se O O O Se Se O O O Se O O Se O O O Se Se O O O Se O O Se O O O Se Se O O O Se O", "substrate_atoms": 140, "positions_from_the_learned_potential_A": [[-6.55, -2.57, 7.58], [-6.55, -6.3, 7.59], [-5.05, -2.98, 7.94], [-5.05, -5.89, 7.94], [-9.28, -4.44, 7.57], [-7.17, -8.87, 8.48], [-7.26, -1.6, 8.75], [-7.26, -7.27, 8.75], [-8.93, -2.06, 8.97], [-8.93, -6.82, 8.97], [-6.53, -6.98, 10.34], [-6.53, -1.9, 10.34], [-4.85, -7.3, 10.46], [-4.85, -1.57, 10.46], [-4.54, -0.0, 10.71], [-7.03, -4.44, 11.21], [-7.27, -6.02, 11.55], [-7.27, -2.86, 11.55], [-8.95, -6.38, 11.71], [-8.95, -2.49, 11.71], [-6.52, -2.51, 13.07], [-6.52, -6.37, 13.07], [-4.85, -2.87, 13.21], [-4.85, -6.0, 13.21], [-9.44, -4.44, 13.56], [-2.17, 0.0, 13.96], [-7.27, -1.57, 14.3], [-7.27, -7.31, 14.3], [-8.95, -1.93, 14.45], [-8.95, -6.94, 14.45], [-6.52, -6.94, 15.81], [-6.52, -1.93, 15.81], [-4.85, -7.31, 15.96], [-4.85, -1.57, 15.96], [-4.59, 0.0, 16.3], [-7.02, -4.44, 16.7], [-7.27, -6.0, 17.04], [-7.27, -2.87, 17.04], [-8.95, -6.37, 17.19], [-8.95, -2.51, 17.19], [-6.52, -2.51, 18.56], [-6.52, -6.37, 18.56], [-4.85, -2.87, 18.7], [-4.85, -6.0, 18.7], [-9.44, -4.44, 19.04], [-2.17, 0.0, 19.45], [-7.27, -1.57, 19.79], [-7.27, -7.31, 19.79], [-8.95, -1.93, 19.94], [-8.95, -6.94, 19.94], [-6.52, -6.95, 21.3], [-6.53, -1.96, 21.29], [-4.86, -7.3, 21.46], [-4.86, -1.56, 21.45], [-9.43, -0.0, 21.78], [-6.99, -4.46, 22.24], [-7.26, -6.04, 22.59], [-7.28, -2.89, 22.54], [-8.95, -6.33, 22.64], [-8.95, -2.52, 22.68], [-6.51, -2.48, 24.02], [-6.51, -6.46, 24.08], [-4.86, -2.9, 24.15], [-4.84, -6.08, 24.27], [-9.62, -4.48, 24.48], [-6.9, -0.08, 25.25], [-7.31, -1.69, 25.33], [-7.4, -7.29, 25.37], [-8.93, -2.0, 25.48], [-9.0, -7.03, 25.37], [-1.7, -2.57, 7.58], [-11.4, -6.3, 7.59], [-9.9, -2.98, 7.94], [-9.9, -5.89, 7.94], [-4.43, -4.44, 7.57], [-12.02, -8.87, 8.48], [-2.41, -1.6, 8.75], [-12.11, -7.27, 8.75], [-4.08, -2.06, 8.97], [-4.08, -6.82, 8.97], [-11.38, -6.98, 10.34], [-1.68, -1.9, 10.34], [-9.7, -7.3, 10.46], [-9.7, -1.57, 10.46], [-9.39, -0.0, 10.71], [-11.88, -4.44, 11.21], [-12.12, -6.02, 11.55], [-2.42, -2.86, 11.55], [-4.1, -6.38, 11.71], [-4.1, -2.49, 11.71], [-1.68, -2.51, 13.07], [-11.37, -6.37, 13.07], [-9.7, -2.87, 13.21], [-9.7, -6.0, 13.21], [-4.59, -4.44, 13.56], [-7.02, 0.0, 13.96], [-2.43, -1.57, 14.3], [-12.12, -7.31, 14.3], [-4.1, -1.93, 14.45], [-4.1, -6.94, 14.45], [-11.37, -6.94, 15.81], [-1.68, -1.93, 15.81], [-9.7, -7.31, 15.96], [-9.7, -1.57, 15.96], [-9.44, 0.0, 16.3], [-11.87, -4.44, 16.7], [-12.12, -6.0, 17.04], [-2.43, -2.87, 17.04], [-4.1, -6.37, 17.19], [-4.1, -2.51, 17.19], [-1.68, -2.51, 18.56], [-11.37, -6.37, 18.56], [-9.7, -2.87, 18.7], [-9.7, -6.0, 18.7], [-4.59, -4.44, 19.04], [-7.02, 0.0, 19.45], [-2.43, -1.57, 19.79], [-12.12, -7.31, 19.79], [-4.1, -1.93, 19.94], [-4.1, -6.94, 19.94], [-11.37, -6.91, 21.28], [-1.67, -1.94, 21.29], [-9.7, -7.28, 21.46], [-9.69, -1.58, 21.46], [-9.48, -8.87, 21.76], [-11.87, -4.42, 22.25], [-12.14, -5.99, 22.51], [-2.41, -2.84, 22.56], [-4.11, -6.37, 22.68], [-4.09, -2.49, 22.67], [-1.65, -2.42, 24.04], [-11.36, -6.5, 23.97], [-9.68, -2.87, 24.24], [-9.68, -6.09, 24.23], [-4.63, -4.46, 24.5], [-6.96, -8.87, 25.27], [-2.39, -1.56, 25.31], [-12.3, -7.5, 24.94], [-4.09, -1.96, 25.38], [-4.04, -6.99, 25.44], [-8.77, -0.24, 48.43], [-9.07, -0.05, 46.88], [-1.18, -0.48, 46.79], [-2.37, -2.73, 46.82], [-9.08, -2.94, 46.44], [-7.71, -3.78, 46.24], [-1.76, -1.63, 45.57], [-5.61, -5.31, 45.21], [-8.41, -5.09, 45.22], [-7.0, -2.89, 44.85], [-5.26, -2.3, 44.9], [-5.1, -8.41, 44.19], [-5.07, -2.26, 43.29], [-4.8, -8.5, 42.6], [-9.04, -1.34, 42.52], [-10.38, -3.48, 42.63], [-2.24, -1.15, 42.26], [-6.02, -4.7, 42.01], [-9.68, -2.48, 41.29], [-8.33, -3.37, 41.05], [-6.7, -5.74, 40.7], [-5.42, -3.55, 40.75], [-5.99, -1.82, 40.71], [-8.77, -0.09, 40.05], [-6.27, -1.69, 39.1], [-13.89, -8.84, 38.44], [-1.05, -0.49, 38.49], [-2.34, -2.68, 38.42], [-9.14, -2.85, 38.14], [-7.79, -3.74, 37.89], [-1.73, -1.53, 37.16], [-5.5, -5.07, 36.92], [-8.39, -4.9, 36.63], [-7.11, -2.71, 36.57], [-5.4, -2.19, 36.58], [-5.07, -8.35, 35.97], [-5.11, -2.33, 34.97], [-4.8, -8.48, 34.35], [-9.08, -1.33, 34.33], [-10.36, -3.51, 34.39], [-2.24, -1.15, 34.04], [-6.02, -4.7, 33.79], [-9.68, -2.48, 33.07], [-8.3, -3.3, 32.83], [-6.67, -5.7, 32.43], [-5.45, -3.47, 32.57], [-6.05, -1.79, 32.8], [-9.39, -0.04, 30.84], [-6.72, -1.54, 31.29], [-8.67, -0.09, 29.41], [-10.05, -0.75, 28.19], [-11.15, -2.98, 29.09], [-8.36, -2.45, 29.47], [-6.9, -3.08, 29.94], [-10.09, -2.4, 27.66], [-4.66, -4.95, 27.8], [-7.58, -4.73, 28.21], [-5.67, -2.34, 29.15], [-4.76, -2.16, 27.09], [-6.44, -2.22, 26.67], [-11.2, -4.68, 48.43], [-11.5, -4.49, 46.88], [-3.61, -4.92, 46.79], [-4.79, -7.17, 46.82], [-11.5, -7.37, 46.44], [-10.14, -8.22, 46.24], [-4.18, -6.06, 45.57], [-3.19, -0.87, 45.21], [-5.99, -0.65, 45.22], [-9.42, -7.33, 44.85], [-7.69, -6.74, 44.9], [-2.68, -3.97, 44.19], [-7.49, -6.7, 43.29], [-2.38, -4.06, 42.6], [-11.46, -5.78, 42.52], [-12.8, -7.92, 42.63], [-4.66, -5.59, 42.26], [-3.59, -0.26, 42.01], [-12.11, -6.91, 41.29], [-10.76, -7.81, 41.05], [-4.28, -1.3, 40.7], [-7.85, -7.99, 40.75], [-8.41, -6.26, 40.71], [-11.19, -4.53, 40.05], [-8.69, -6.13, 39.1], [-11.46, -4.4, 38.44], [-3.48, -4.93, 38.49], [-4.77, -7.12, 38.42], [-11.57, -7.29, 38.14], [-10.22, -8.18, 37.89], [-4.15, -5.97, 37.16], [-3.08, -0.63, 36.92], [-5.96, -0.46, 36.63], [-9.53, -7.15, 36.57], [-7.82, -6.62, 36.58], [-2.65, -3.91, 35.97], [-7.53, -6.76, 34.97], [-2.37, -4.04, 34.35], [-11.5, -5.77, 34.33], [-12.78, -7.95, 34.39], [-4.66, -5.59, 34.04], [-3.59, -0.26, 33.79], [-12.11, -6.91, 33.07], [-10.75, -7.74, 32.76], [-4.39, -1.24, 32.46], [-7.79, -8.04, 32.54], [-8.37, -6.3, 32.43], [-10.99, -4.26, 31.46], [-8.59, -6.27, 30.83], [-10.82, -4.6, 29.87], [-12.46, -5.23, 29.62], [-4.32, -7.24, 28.89], [-11.04, -7.89, 29.1], [-9.51, -8.39, 29.08], [-3.44, -5.98, 28.01], [-1.88, -2.23, 26.75], [-4.53, -0.45, 27.42], [-8.85, -7.0, 28.25], [-7.12, -6.3, 28.35], [-6.64, -6.78, 26.77]], "relaxed_positions_A": [[-6.55, -2.57, 7.58], [-6.55, -6.3, 7.59], [-5.05, -2.98, 7.94], [-5.05, -5.89, 7.94], [-9.28, -4.44, 7.57], [-7.17, -8.87, 8.48], [-7.26, -1.6, 8.75], [-7.26, -7.27, 8.75], [-8.93, -2.06, 8.97], [-8.93, -6.82, 8.97], [-6.53, -6.98, 10.34], [-6.53, -1.9, 10.34], [-4.85, -7.3, 10.46], [-4.85, -1.57, 10.46], [-4.54, -0.0, 10.71], [-7.03, -4.44, 11.21], [-7.27, -6.02, 11.55], [-7.27, -2.86, 11.55], [-8.95, -6.38, 11.71], [-8.95, -2.49, 11.71], [-6.52, -2.51, 13.07], [-6.52, -6.37, 13.07], [-4.85, -2.87, 13.21], [-4.85, -6.0, 13.21], [-9.44, -4.44, 13.56], [-2.17, 0.0, 13.96], [-7.27, -1.57, 14.3], [-7.27, -7.31, 14.3], [-8.95, -1.93, 14.45], [-8.95, -6.94, 14.45], [-6.52, -6.94, 15.81], [-6.52, -1.93, 15.81], [-4.85, -7.31, 15.96], [-4.85, -1.57, 15.96], [-4.59, 0.0, 16.3], [-7.02, -4.44, 16.7], [-7.27, -6.0, 17.04], [-7.27, -2.87, 17.04], [-8.95, -6.37, 17.19], [-8.95, -2.51, 17.19], [-6.52, -2.51, 18.56], [-6.52, -6.37, 18.56], [-4.85, -2.87, 18.7], [-4.85, -6.0, 18.7], [-9.44, -4.44, 19.04], [-2.17, 0.0, 19.45], [-7.27, -1.57, 19.79], [-7.27, -7.31, 19.79], [-8.95, -1.93, 19.94], [-8.95, -6.94, 19.94], [-6.53, -6.95, 21.31], [-6.52, -1.94, 21.3], [-4.86, -7.29, 21.45], [-4.85, -1.55, 21.45], [-9.43, 0.01, 21.8], [-6.99, -4.45, 22.25], [-7.27, -6.03, 22.58], [-7.26, -2.88, 22.53], [-8.96, -6.33, 22.66], [-8.93, -2.49, 22.71], [-6.51, -2.49, 24.05], [-6.53, -6.43, 24.09], [-4.84, -2.94, 24.16], [-4.85, -6.09, 24.27], [-9.6, -4.5, 24.52], [-6.94, -0.08, 25.3], [-7.22, -1.68, 25.36], [-7.42, -7.3, 25.33], [-8.92, -2.08, 25.52], [-9.02, -7.02, 25.43], [-1.7, -2.57, 7.58], [-11.4, -6.3, 7.59], [-9.9, -2.98, 7.94], [-9.9, -5.89, 7.94], [-4.43, -4.44, 7.57], [-12.02, -8.87, 8.48], [-2.41, -1.6, 8.75], [-12.11, -7.27, 8.75], [-4.08, -2.06, 8.97], [-4.08, -6.82, 8.97], [-11.38, -6.98, 10.34], [-1.68, -1.9, 10.34], [-9.7, -7.3, 10.46], [-9.7, -1.57, 10.46], [-9.39, -0.0, 10.71], [-11.88, -4.44, 11.21], [-12.12, -6.02, 11.55], [-2.42, -2.86, 11.55], [-4.1, -6.38, 11.71], [-4.1, -2.49, 11.71], [-1.68, -2.51, 13.07], [-11.37, -6.37, 13.07], [-9.7, -2.87, 13.21], [-9.7, -6.0, 13.21], [-4.59, -4.44, 13.56], [-7.02, 0.0, 13.96], [-2.43, -1.57, 14.3], [-12.12, -7.31, 14.3], [-4.1, -1.93, 14.45], [-4.1, -6.94, 14.45], [-11.37, -6.94, 15.81], [-1.68, -1.93, 15.81], [-9.7, -7.31, 15.96], [-9.7, -1.57, 15.96], [-9.44, 0.0, 16.3], [-11.87, -4.44, 16.7], [-12.12, -6.0, 17.04], [-2.43, -2.87, 17.04], [-4.1, -6.37, 17.19], [-4.1, -2.51, 17.19], [-1.68, -2.51, 18.56], [-11.37, -6.37, 18.56], [-9.7, -2.87, 18.7], [-9.7, -6.0, 18.7], [-4.59, -4.44, 19.04], [-7.02, 0.0, 19.45], [-2.43, -1.57, 19.79], [-12.12, -7.31, 19.79], [-4.1, -1.93, 19.94], [-4.1, -6.94, 19.94], [-11.37, -6.93, 21.29], [-1.67, -1.93, 21.3], [-9.69, -7.28, 21.45], [-9.69, -1.56, 21.45], [-9.45, -8.87, 21.79], [-11.84, -4.43, 22.25], [-12.14, -6.01, 22.52], [-2.41, -2.86, 22.53], [-4.12, -6.35, 22.67], [-4.09, -2.5, 22.68], [-1.65, -2.45, 24.03], [-11.36, -6.51, 23.99], [-9.71, -2.94, 24.18], [-9.68, -6.13, 24.25], [-4.64, -4.48, 24.56], [-6.99, -8.88, 25.15], [-2.39, -1.56, 25.28], [-12.32, -7.48, 24.98], [-4.07, -2.02, 25.44], [-4.09, -7.03, 25.43], [-8.67, 0.08, 48.35], [-8.97, 0.26, 46.81], [-1.08, -0.16, 46.71], [-2.26, -2.41, 46.74], [-8.98, -2.62, 46.36], [-7.61, -3.47, 46.16], [-1.66, -1.31, 45.5], [-5.51, -4.99, 45.14], [-8.31, -4.77, 45.15], [-6.9, -2.58, 44.78], [-5.16, -1.98, 44.83], [-5.0, -8.09, 44.12], [-4.97, -1.94, 43.22], [-4.7, -8.18, 42.52], [-8.94, -1.02, 42.45], [-10.27, -3.16, 42.56], [-2.13, -0.84, 42.19], [-5.91, -4.38, 41.94], [-9.58, -2.16, 41.22], [-8.23, -3.06, 40.98], [-6.6, -5.42, 40.62], [-5.32, -3.23, 40.68], [-5.88, -1.51, 40.64], [-8.66, 0.23, 39.98], [-6.16, -1.37, 39.02], [-13.79, -8.52, 38.37], [-0.95, -0.17, 38.41], [-2.24, -2.36, 38.35], [-9.04, -2.54, 38.07], [-7.69, -3.43, 37.82], [-1.63, -1.21, 37.09], [-5.4, -4.75, 36.85], [-8.28, -4.58, 36.56], [-7.0, -2.4, 36.49], [-5.29, -1.87, 36.51], [-4.97, -8.03, 35.89], [-5.01, -2.01, 34.9], [-4.69, -8.16, 34.28], [-8.98, -1.01, 34.25], [-10.25, -3.19, 34.32], [-2.13, -0.84, 33.97], [-5.91, -4.38, 33.72], [-9.58, -2.16, 32.99], [-8.18, -2.96, 32.77], [-6.57, -5.42, 32.4], [-5.38, -3.19, 32.49], [-5.98, -1.43, 32.65], [-9.6, -0.67, 30.73], [-6.47, -1.09, 31.15], [-8.52, -0.42, 29.57], [-9.44, -0.76, 27.83], [-11.36, -2.99, 29.3], [-8.31, -2.78, 29.46], [-6.9, -3.61, 29.72], [-9.72, -2.33, 27.2], [-4.83, -5.33, 28.31], [-7.45, -4.87, 28.16], [-5.67, -2.67, 29.16], [-4.72, -2.3, 27.14], [-6.43, -2.21, 26.72], [-11.09, -4.36, 48.35], [-11.39, -4.17, 46.81], [-3.5, -4.6, 46.71], [-4.69, -6.85, 46.74], [-11.4, -7.06, 46.36], [-10.04, -7.91, 46.16], [-4.08, -5.75, 45.5], [-3.08, -0.55, 45.14], [-5.89, -0.34, 45.15], [-9.32, -7.01, 44.78], [-7.59, -6.42, 44.83], [-2.57, -3.65, 44.12], [-7.39, -6.38, 43.22], [-2.28, -3.74, 42.52], [-11.36, -5.46, 42.45], [-12.7, -7.6, 42.56], [-4.56, -5.27, 42.19], [-3.49, 0.05, 41.94], [-12.0, -6.6, 41.22], [-10.65, -7.49, 40.98], [-4.17, -0.99, 40.62], [-7.74, -7.67, 40.68], [-8.31, -5.94, 40.64], [-11.09, -4.21, 39.98], [-8.59, -5.81, 39.02], [-11.36, -4.08, 38.37], [-3.37, -4.61, 38.41], [-4.66, -6.8, 38.35], [-11.46, -6.98, 38.07], [-10.12, -7.87, 37.82], [-4.05, -5.65, 37.09], [-2.98, -0.32, 36.85], [-5.86, -0.14, 36.56], [-9.43, -6.83, 36.49], [-7.72, -6.31, 36.51], [-2.54, -3.59, 35.89], [-7.43, -6.45, 34.9], [-2.27, -3.73, 34.28], [-11.4, -5.45, 34.25], [-12.68, -7.63, 34.32], [-4.56, -5.27, 33.97], [-3.49, 0.05, 33.72], [-12.0, -6.6, 32.99], [-10.63, -7.41, 32.71], [-4.25, -0.93, 32.43], [-7.68, -7.72, 32.48], [-8.27, -6.0, 32.35], [-10.9, -4.17, 31.69], [-8.45, -5.97, 30.74], [-10.84, -4.36, 30.03], [-12.52, -5.44, 30.02], [-4.17, -7.55, 29.37], [-11.0, -8.04, 28.87], [-9.47, -8.46, 29.12], [-3.42, -6.14, 28.54], [-1.68, -2.14, 26.67], [-4.28, -0.67, 27.59], [-8.73, -7.11, 28.27], [-6.98, -6.49, 28.35], [-6.58, -6.94, 26.78]], "largest_force_eV_per_A": 0.113}, "notes_on_the_results": {"warnings": ["The joined cell has rearranged, moving an atom of O in SeO₂ by 3.0 Å, and another search could end elsewhere."]}, "run_times": ["structure search with the learned potential PET-MAD and D3 (260 atoms): 1,388 s on 16 vCPUs (AMD EPYC).", "r²SCAN+rVV10 potentials and edges of a bulk crystal in our DFT code, 2 runs (10 to 24 atoms): 6 to 12 s each on 16 vCPUs (AMD EPYC).", "HSE06 band edges of a bulk crystal in our DFT code, 2 runs (10 to 24 atoms): 7 to 14 s each on 16 vCPUs (AMD EPYC).", "r²SCAN+rVV10 relaxation of a slab in our DFT code, 5 runs (120 to 260 atoms): 87 to 2,028 s each on 16 vCPUs (AMD EPYC, Intel Xeon).", "r²SCAN+rVV10 single point of a slab in our DFT code, 2 runs (260 atoms): 234 to 289 s each on 60 vCPUs (Intel Xeon).", "r²SCAN+rVV10 single point of a slab in our DFT code, 3 runs (120 to 140 atoms): 65 to 218 s each on 16 vCPUs (AMD EPYC, Intel Xeon)."]}